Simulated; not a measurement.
{"formula": "Ba2Pt7O18", "space_group": "P-1", "property": "magnetic ground state among collinear orders", "method": {"name": "r²SCAN", "program": "dft", "known_error": "On insulators without a U in our tests, it told rightly whether a magnet has a net moment or is an antiferromagnet in 124 of 135, missed measured ordered moments by 0.4 μB on average, and gave an order to 9 of 22 that really have none. Its competing phases and elements may have used one too. Put on one zero, their energies agreed within 0.13 meV per atom in nine of ten, but about one magnetic run in fifty ended in another state."}, "notes": ["The moments are spins alone, and a site's is that within a sphere whose radius is about 0.4 of its atom's shortest bond.", "A label such as Pt1 counts that element's sites, in the structure's order.", "The values with spin–orbit coupling rest on a further run, with no atom moved and the spins started along c. All the others leave it out.", "Where the moments lie on non-metals, the gap in r²SCAN can be far narrower than a hybrid functional's."], "caution": "Some of these results are doubtful; see the notes after them.", "structure": {"cell": {"a": 6.786, "b": 7.109, "c": 7.531, "alpha": 92.39, "beta": 95.78, "gamma": 114.37}, "sites": [["Ba", "2i", 0.3174, 0.689, 0.121], ["Pt", "1a", 0, 0, 0], ["Pt", "2i", 0.174, 0.3796, 0.6958], ["Pt", "2i", 0.1873, 0.8724, 0.6798], ["Pt", "2i", 0.4019, 0.2861, 0.3867], ["O", "2i", 0.0821, 0.2808, 0.9282], ["O", "2i", 0.085, 0.5983, 0.7737], ["O", "2i", 0.0973, 0.1098, 0.2619], ["O", "2i", 0.1173, 0.7791, 0.4266], ["O", "2i", 0.2726, 0.9969, 0.9317], ["O", "2i", 0.2948, 0.1739, 0.6198], ["O", "2i", 0.3092, 0.511, 0.4763], ["O", "2i", 0.4725, 0.5606, 0.8164], ["O", "2i", 0.4946, 0.9238, 0.6729]], "relaxed_in": "r²SCAN", "starting_structure": "a guess, made by putting other elements into another crystal's structure, and relaxing or resizing it with learned potentials"}, "values": {"magnetic_order": "ferrimagnetic", "kind_of_order_is_decided_in_this_method": false, "net_moment_μB_per_formula_unit": 0.0, "site_moments_μB": {"Pt1": 0.22, "Pt2": [0.16, -0.09], "Pt3": [0.09, -0.17], "Pt4": -0.07, "O1": 0.16, "O3": [0.01, -0.01], "O4": [0.36, -0.36], "O5": [0.09, 0.0], "O8": [0.04, -0.04], "O9": -0.23}, "with_spin_orbit": {"sizes_of_spin_moments_μB": {"Pt": {"from": 0.05, "to": 0.19}, "O": {"from": 0.0, "to": 0.34}}, "net_spin_moment_μB_per_formula_unit": 0.11}, "without_it_on_the_same_k_points": {"sizes_of_spin_moments_μB": {"Pt": {"from": 0.06, "to": 0.22}, "O": {"from": 0.0, "to": 0.38}}, "net_spin_moment_μB_per_formula_unit": 0.0}, "list_of_orders": [{"order": "spins opposed in all of the Pt1–Pt3 pairs at 3.10 Å, none of the Pt3–Pt3 pairs at 4.47 Å and none at 5.00 Å", "energy_meV_per_magnetic_atom": -1.9}, {"order": "the ground state's order (spins opposed in all of the Pt1–Pt3 pairs at 3.10 Å and all of the Pt2–Pt3 pairs at 3.48 Å)", "energy_meV_per_magnetic_atom": -0.8}, {"order": "parallel spins", "energy_meV_per_magnetic_atom": 0}]}, "ground_state": {"method": "r²SCAN", "program": "dft", "energy_above_hull_meV_per_atom": 0}, "notes_on_the_results": {"notes": ["By their coarse meshes of k-points, the list's energies can be several meV off.", "The magnetic order is undecided, since the lowest states are too close to rank with confidence. One of them has a net moment of 2.0 μB per formula unit, and the values are for another. Spins are opposed in all of the Pt1–Pt3 pairs at 3.10 Å and in all of the Pt2–Pt3 pairs at 3.47 Å.", "This is the lowest state found from 11 collinear starts. The list's distances and energies, per magnetic atom, are from rougher runs with fewer k-points, on the structure relaxed from parallel spins. With the two compared states relaxed and with the full k-points, this state lies 1.5 meV per magnetic atom below parallel spins. The order that is lowest in the list has no final run to set against this one, so the pattern of the opposed spins is in doubt. The list leaves out further states, from +0.5 up. The atoms that count as magnetic here are 3/7 of the Pt."]}}